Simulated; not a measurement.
{"material": "P4/mmm MnPt(110) on P2₁/m Bi₂In₄S₉(001)", "family": "metals on semiconductors and insulators", "design": {"substrate": "Bi2In4S9", "film": "MnPt", "fit": 1}, "method": "One abrupt interface between two stoichiometric slabs in vacuum, at 0 K, with the film strained to the substrate. Indices are on the axes of each space group's standard setting. Each crystal was relaxed beforehand in r²SCAN+rVV10 in VASP. The learned potential PET-MAD ranked its faces and endings, and with D3 chose the arrangement, and but for magnetic metals and some other magnets set the film's thinning and inner displacements and each slab's far face, which DFT holds as they are. r²SCAN+rVV10 in our DFT code (PAW, 480 eV, dipole correction) relaxed up to 6 Å on each side of the interface, and the same atoms of each slab alone, for up to three pairs of endings. The values are those of the pair with the highest work of separation less the cost of its two cuts, which is the potential's less what the bare slabs gain in DFT. Band edges are those of the unstrained bulk crystals in HSE06, plus any spin–orbit shift, lined up by the atoms' potentials in each slab's middle, and followed to the interface along any field there. The spin–orbit shifts of Bi₂In₄S₉ are HSE06's own, on that build. They're how far the whole zone's edges move, against the mean potential, when the coupling is turned on.", "check_against_measurements": {"summary": "The barriers were compared with published measurements on 249 pairs, whatever face was measured and with a pair's two barriers related by its measured gap, and were 0.45 eV off for electrons and 0.53 for holes (root mean square), with the largest misses on wide gaps. Their differences between two substrates under one metal beat predicting none, though for electrons only narrowly without the gaps of over 5 eV, but those between two metals on one substrate didn't: they were 0.44 eV off against 0.38, though 70% of those measured at 0.2 eV or more had the right sign. The works were compared with those of 62 pairs, mostly from liquid drops on ceramics or glass and then raised by 28% (the median by which the solid metals' calculated surface energies exceed their liquids' measured surface tensions), and were 0.76 J/m² too high on average, most of all on nitrides, SiC and diamond, and their differences were worse than predicting none (1.04 against 0.54 J/m²). The dipole is unchecked. Where two metals' barriers were calculated to differ by 0.65 eV or more, the measured difference was typically a third of that, so a ranking of metals is the calculation's, and may not hold in real contacts. The 25 electron barriers that were calculated at 0.6 eV or less, with 1.5 eV or more for holes, were 0.5 eV too low on average. About a fifth of the library was added after this comparison: most of its magnets, ordered alloys and semimetals, every crystal of over 24 atoms, and those with Pr, Nd or a noble gas. Eleven electron barriers with those metals, seven of them Cr's, were then 0.77 eV off, or 0.43 without Cr on BN, which was 2.2 eV too low. Three more were stopped unfinished.", "properties": {"electron barrier": {"bar": "missed, with an error in a change of substrate of 0.63 eV, against a bar of 0.40 and 1.31 for predicting no change", "least_change_taken_as_resolved": "0.65 eV"}, "hole barrier": {"bar": "missed, with an error in a change of substrate of 0.80 eV, against a bar of 0.40 and 1.71 for predicting no change", "least_change_taken_as_resolved": "0.8 eV"}}, "failed": {"a barrier's change between two metals on one substrate": "an error of 0.44 eV, against a bar of 0.40 and 0.38 for predicting no change", "work of separation": "an error in a change of 1.04 J/m², against a bar of 0.45 and 0.54 for predicting no change"}}, "known_limit": "Against measurements of liquid metals on crystals with a gap, this method's works of separation did worse than predicting no change. They are those of ideal, clean faces, and can be many times the measured ones, above all on diamond, SiC and nitrides.", "warnings": ["r²SCAN often makes a magnetic metal's moments too large, as it may MnPt's.", "Only those faces of Bi₂In₄S₉ that have small cells were tried, so it may have one of lower energy.", "Nothing tests how far the two crystals would react in time, or whether this interface could be grown. Other faces, endings or oxygen contents can give very different values."], "caution": "Some of these results are doubtful; see the notes after them.", "substrate": {"formula": "Bi2In4S9", "space_group": "P2_1/m", "lattice_lengths_A": [11.127, 3.925, 16.244], "face": "(001)", "cells_in_the_ending": 1, "outer_planes_before_relaxing": "S, BiS at 0.4 Å, In at 0.8 Å, S at 1.8 Å", "on_the_relaxed_bare_face": "each element's outermost atom lies at a depth of 0.0 Å for S, 0.9 Å for In and 1.4 Å for Bi", "hse06_gap_eV": 2.17, "r2scan_rvv10_gap_without_spin_orbit_coupling_eV": 2.06, "spin_orbit_coupling_included": true, "bare_ionisation_energy_eV": 6.45, "bare_electron_affinity_eV": 4.27}, "film": {"formula": "MnPt", "space_group": "P4/mmm", "lattice_lengths_A": [2.826, 2.826, 3.649], "face": "(110)", "cells_in_the_ending": 1, "outer_planes_before_relaxing": "MnPt, MnPt at 2.0 Å", "on_the_relaxed_bare_face": "each element's outermost atom lies at a depth of 0.0 Å for Mn and 0.2 Å for Pt", "note": "The lattice lengths are the unstrained crystal's, and the bare levels the strained film's.", "bare_work_function_eV": 4.58}, "fit": "3 cells of MnPt(110) on 1 of Bi₂In₄S₉(001), with [1-10] along [010], in 43.7 Å² and 96 atoms; the film is strained by +1.7% and −1.8% in the plane and +0.1% along its normal", "values": {"electron_barrier_eV": 0.24, "hole_barrier_eV": 1.94, "work_of_separation_J_per_m2": 1.61, "shortest_distance_across_A": 2.42, "interface_dipole_eV": 0.07}, "standard_errors": {}, "definitions": {"electron_barrier_eV": "The substrate's conduction edge less the Fermi level.", "hole_barrier_eV": "The Fermi level less the substrate's valence edge.", "work_of_separation_J_per_m2": "The energy to part the interface into two relaxed slabs, with the film still strained.", "shortest_distance_across_A": "The shortest distance between an atom of the substrate and one of the film.", "interface_dipole_eV": "How far joining raises the film's levels against the substrate's, from where a common vacuum level puts them."}, "search": ["the learned potential PET-MAD, with D3's dispersion, relaxed 30 placings of 3 pairs of endings, and has a work of separation of 2.15 J/m² for this one", "Bi₂In₄S₉ ends, before relaxing and in one cell of its face, in S, BiS at 0.4 Å, In at 0.8 Å, S at 1.8 Å", "MnPt ends, before relaxing and in one cell of its face, in MnPt, MnPt at 2.0 Å", "MnPt's (110) is (100) on the fcc-like axes that are often used for it", "the potential has no spin, and was given V in place of Mn", "in the search, magnetic MnPt kept its bulk's structure throughout"], "other_endings": ["in the same DFT with Bi₂In₄S₉ ending in Bi, InS₂ at 0.3 Å, S at 0.7 Å, S at 2.6 Å, which ranks 0.11 J/m² behind: electron barrier 0.83 eV, hole barrier 1.34 eV, dipole −0.36 eV and work of separation 1.52 J/m², with a bare ionisation energy of 6.28 eV for Bi₂In₄S₉ and Mn–S nearest across (its joined cell's furthest atom, of S, moved 1.31 Å; less sure, for a rearranged joined cell)", "in the same DFT with Bi₂In₄S₉ ending in Bi, S at 0.3 Å, S at 2.6 Å, InS at 3.0 Å (the cut goes through a plane of InS₂, and leaves it partly filled, with S), which ranks 0.31 J/m² behind: electron barrier 1.62 eV, hole barrier 0.55 eV, dipole +0.41 eV and work of separation 1.37 J/m², with a bare ionisation energy of 4.72 eV for Bi₂In₄S₉ and Mn–S nearest across (its joined cell's furthest atom, of Bi, moved 2.18 Å; less sure, for states deep in a bare slab's gap, a rearranged joined cell, a rearranged bare slab and the start of a reaction or of mixing)"], "bonding": "shortest distance across 2.42 Å (Mn–S, the film's atom first); contacts within 1.17 times their covalent radii and 0.7 Å of both atoms' shortest: Mn–S 9.2 per nm² at 2.42–2.61 Å, Pt–S 9.2 per nm² at 2.48–2.63 Å, Mn–Bi 2.3 per nm² at 2.83 Å, Mn–In 4.6 per nm² at 2.83–3.07 Å, Pt–In 4.6 per nm² at 2.98–3.00 Å", "magnetism": ["bulk MnPt is antiferromagnetic, with 4.0 µB on Mn, which came lowest from 6 collinear starts in VASP's r²SCAN before it was relaxed, by 72 meV for each magnetic atom; longer and non-collinear orders weren't tried, and the real crystal's may differ", "in our DFT code's spheres, which differ from VASP's, its magnetic atoms nearest the interface have 3.8 to 4.0 µB on Mn, against 4.2 µB on Mn at the bare face; inside the slab they have 4.0 µB on Mn", "MnPt's cells are counted as magnetic ones, and its slab's moments needn't cancel", "with spins started as in the bulk, the joined cell has −0.6 µB, and its parts 0.0"], "moments_of_the_structures_atoms_bohr_magnetons": [-0.0, -0.0, 0.0, 0.0, -0.0, 0.0, 0.0, -0.0, -0.0, 0.0, 0.0, -0.0, -0.0, 0.0, -0.0, -0.0, 0.0, -0.0, -0.0, 0.0, 0.0, -0.0, 0.0, 0.0, 0.0, -0.0, 0.0, 0.0, -0.0, 0.0, 0.0, -0.0, 0.0, 0.0, -0.0, -0.0, 0.0, 0.0, -0.0, 0.0, 0.0, -0.0, -0.0, 0.0, -0.0, -0.0, -0.0, 0.0, -0.01, -0.0, -0.0, -0.0, -0.01, -0.0, -0.0, -0.01, -0.01, -0.11, -0.03, 0.1, -0.04, -4.22, 4.04, -0.0, -0.01, -4.01, 4.01, 0.02, -0.01, -3.92, 3.81, -0.02, -0.04, -4.22, 4.03, -0.0, -0.01, -4.01, 4.01, 0.01, 0.02, -3.95, 3.84, 0.13, -0.04, -4.22, 4.04, -0.0, -0.01, -4.01, 4.0, 0.01, 0.02, -4.0, 4.05, 0.16], "structure": {"cell_A": [[3.925, 0.0, 0.0], [0.0, 11.127, 0.0], [0.0, 0.0, 56.0]], "symbols": "S S Bi In S In S S S In Bi S S In S S In S S Bi In S S S In S In Bi S S S S Bi In S In S S S In Bi S S In S S In S S Bi In S S S In S In Bi S S Pt Mn Mn Pt Pt Mn Mn Pt Pt Mn Mn Pt Pt Mn Mn Pt Pt Mn Mn Pt Pt Mn Mn Pt Pt Mn Mn Pt Pt Mn Mn Pt Pt Mn Mn Pt", "substrate_atoms": 60, "positions_from_the_learned_potential_A": [[2.93, 2.21, 6.64], [0.99, 8.76, 7.16], [0.99, 0.07, 8.06], [0.97, 3.62, 7.52], [2.94, 5.41, 7.94], [2.95, 7.98, 8.76], [2.95, 10.5, 9.72], [0.98, 3.0, 10.0], [0.98, 7.21, 10.31], [2.94, 4.55, 10.38], [0.98, 10.96, 12.43], [2.94, 5.21, 12.76], [2.94, 1.67, 12.78], [0.98, 6.85, 12.8], [2.94, 8.85, 13.15], [0.98, 10.97, 15.02], [2.94, 1.84, 15.37], [0.98, 7.02, 15.4], [0.98, 3.49, 15.41], [2.94, 8.86, 15.74], [0.98, 4.77, 17.5], [2.94, 0.72, 17.61], [2.94, 6.06, 18.28], [0.98, 9.23, 19.14], [0.98, 0.73, 19.22], [0.98, 3.29, 19.61], [2.94, 4.76, 20.63], [2.94, 8.91, 20.94], [2.94, 0.43, 21.11], [0.98, 6.32, 21.46], [2.94, 3.59, 22.91], [0.98, 9.48, 23.26], [0.98, 1.0, 23.43], [0.98, 5.15, 23.74], [2.94, 6.63, 24.76], [2.94, 9.18, 25.15], [2.94, 0.69, 25.23], [0.98, 3.85, 26.09], [0.98, 9.19, 26.76], [2.94, 5.14, 26.87], [0.98, 1.05, 28.63], [2.94, 6.42, 28.96], [2.94, 2.89, 28.97], [0.98, 8.07, 29.0], [2.94, 10.07, 29.35], [0.98, 1.06, 31.22], [2.94, 3.06, 31.57], [0.98, 8.24, 31.59], [0.98, 4.71, 31.61], [2.94, 10.08, 31.94], [0.99, 6.18, 33.57], [2.94, 1.8, 33.73], [2.95, 7.08, 34.78], [0.99, 10.55, 35.33], [0.98, 1.88, 35.25], [0.99, 4.32, 35.57], [2.95, 5.19, 37.0], [2.96, 9.7, 36.99], [2.98, 1.93, 37.86], [0.99, 7.47, 37.91], [2.96, 1.9, 49.36], [1.0, 0.05, 49.36], [2.96, 0.05, 47.36], [1.0, 1.9, 47.36], [2.96, 1.9, 45.36], [1.0, 0.05, 45.36], [2.96, 0.05, 43.36], [1.0, 1.9, 43.36], [2.96, 1.9, 41.36], [1.0, 0.05, 41.36], [2.96, 0.05, 39.36], [1.0, 1.9, 39.36], [2.96, 5.61, 49.36], [1.0, 3.76, 49.36], [2.96, 3.76, 47.36], [1.0, 5.61, 47.36], [2.96, 5.61, 45.36], [1.0, 3.76, 45.36], [2.96, 3.76, 43.36], [1.0, 5.61, 43.36], [2.96, 5.61, 41.36], [1.0, 3.76, 41.36], [2.96, 3.76, 39.36], [1.0, 5.61, 39.36], [2.96, 9.32, 49.36], [1.0, 7.46, 49.36], [2.96, 7.46, 47.36], [1.0, 9.32, 47.36], [2.96, 9.32, 45.36], [1.0, 7.46, 45.36], [2.96, 7.46, 43.36], [1.0, 9.32, 43.36], [2.96, 9.32, 41.36], [1.0, 7.46, 41.36], [2.96, 7.46, 39.36], [1.0, 9.32, 39.36]], "relaxed_positions_A": [[2.93, 2.21, 6.64], [0.99, 8.76, 7.16], [0.99, 0.07, 8.06], [0.97, 3.62, 7.52], [2.94, 5.41, 7.94], [2.95, 7.98, 8.76], [2.95, 10.5, 9.72], [0.98, 3.0, 10.0], [0.98, 7.21, 10.31], [2.94, 4.55, 10.38], [0.98, 10.96, 12.43], [2.94, 5.21, 12.76], [2.94, 1.67, 12.78], [0.98, 6.85, 12.8], [2.94, 8.85, 13.15], [0.98, 10.97, 15.02], [2.94, 1.84, 15.37], [0.98, 7.02, 15.4], [0.98, 3.49, 15.41], [2.94, 8.86, 15.74], [0.98, 4.77, 17.5], [2.94, 0.72, 17.61], [2.94, 6.06, 18.28], [0.98, 9.23, 19.14], [0.98, 0.73, 19.22], [0.98, 3.29, 19.61], [2.94, 4.76, 20.63], [2.94, 8.91, 20.94], [2.94, 0.43, 21.11], [0.98, 6.32, 21.46], [2.94, 3.59, 22.91], [0.98, 9.48, 23.26], [0.98, 1.0, 23.43], [0.98, 5.15, 23.74], [2.94, 6.63, 24.76], [2.94, 9.18, 25.15], [2.94, 0.69, 25.23], [0.98, 3.85, 26.09], [0.98, 9.19, 26.76], [2.94, 5.14, 26.87], [0.98, 1.05, 28.63], [2.94, 6.42, 28.96], [2.94, 2.89, 28.97], [0.98, 8.07, 29.0], [2.94, 10.07, 29.35], [0.98, 1.06, 31.22], [2.94, 3.06, 31.57], [0.98, 8.24, 31.59], [0.98, 4.71, 31.61], [2.94, 10.08, 31.94], [0.99, 6.09, 33.61], [2.9, 1.92, 33.8], [2.95, 7.14, 34.65], [1.0, 10.53, 35.15], [0.92, 1.89, 35.37], [1.0, 4.4, 35.65], [2.96, 5.34, 37.04], [2.97, 9.61, 36.79], [3.06, 1.86, 37.67], [1.01, 7.48, 37.61], [2.98, 1.81, 49.28], [1.02, -0.04, 49.28], [2.98, -0.04, 47.28], [1.02, 1.81, 47.28], [2.98, 1.81, 45.28], [1.02, -0.04, 45.28], [2.98, -0.04, 43.29], [1.02, 1.81, 43.27], [2.98, 1.81, 41.29], [1.02, -0.05, 41.26], [2.98, -0.05, 39.21], [1.03, 1.81, 39.34], [2.98, 5.52, 49.28], [1.02, 3.67, 49.28], [2.98, 3.67, 47.28], [1.02, 5.52, 47.28], [2.98, 5.52, 45.28], [1.02, 3.67, 45.28], [2.98, 3.66, 43.29], [1.02, 5.52, 43.28], [2.98, 5.52, 41.29], [1.02, 3.67, 41.27], [2.98, 3.65, 39.3], [1.02, 5.46, 39.29], [2.98, 9.23, 49.28], [1.02, 7.38, 49.28], [2.98, 7.38, 47.28], [1.02, 9.23, 47.28], [2.98, 9.23, 45.28], [1.02, 7.38, 45.28], [2.98, 7.38, 43.29], [1.02, 9.24, 43.29], [2.98, 9.24, 41.3], [1.02, 7.38, 41.3], [2.98, 7.37, 39.33], [1.02, 9.26, 39.34]], "largest_force_eV_per_A": 0.066}, "notes_on_the_results": {"warnings": ["The slab of Bi₂In₄S₉ carries a field, by which its levels are put 0.19 eV lower at the interface than in its middle. The values are less sure for that.", "The comparison with measurements had no search of the whole zone, and took every spin–orbit shift from r²SCAN, so it doesn't test how the edges of Bi₂In₄S₉ are found here."]}, "run_times": ["structure search with the learned potential PET-MAD and D3 (96 atoms): 268 s on 16 vCPUs (AMD EPYC).", "r²SCAN+rVV10 potentials and edges of a bulk crystal in our DFT code (30 atoms): 28 s on 16 vCPUs (AMD EPYC).", "HSE06 band edges of a bulk crystal in our DFT code (30 atoms): 12 s on 60 vCPUs (AMD EPYC).", "r²SCAN+rVV10 relaxation of a slab in our DFT code, 7 runs (36 to 96 atoms): 41 to 1,126 s each on 16 vCPUs (AMD EPYC).", "r²SCAN+rVV10 single point of a slab in our DFT code, 3 runs (96 atoms): 305 to 415 s each on 60 vCPUs (Intel Xeon).", "r²SCAN+rVV10 single point of a slab in our DFT code, 4 runs (36 to 60 atoms): 64 to 111 s each on 16 vCPUs (AMD EPYC).", "HSE06 band edges of Bi₂In₄S₉, at listed points and over the zone, in our DFT code (30 atoms): 33 s on 16 vCPUs (AMD EPYC).", "HSE06 band edges of Bi₂In₄S₉ over the zone, without and with spin–orbit coupling, each started from r²SCAN, in our DFT code (30 atoms): 1,197 s on 16 vCPUs (Intel Xeon)."]}